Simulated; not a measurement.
{"formula": "La3Y13O24", "space_group": "P1", "property": "infrared spectrum", "method": {"name": "r²SCAN, from the harmonic vibrations at Γ and the Born charges", "program": "dft", "known_error": "In our tests of r²SCAN on 200 measured infrared and Raman lines of 41 crystals, half of the frequencies were within 1.6% and nine in ten within 7%, soft ones worst, but no intensity was compared with a measurement."}, "notes": ["By symmetry, the optical modes are 117A, seen in both Raman and infrared spectra.", "Only a few kinds of bond are examined in naming a mode's motion, so it may also stretch others.", "The lines are at their harmonic, transverse frequencies. Stability away from Γ wasn't calculated. Intensities are areas, averaged over directions and for a mole of the formula as it's written. A relative one has the largest as 100. Only the main shares of the kinetic energy are given.", "The remaining notes are on the crystal's structure and ground state.", "The gap in r²SCAN is typically 20 to 30% too narrow, by our tests."], "caution": "Some of these results are doubtful; see the notes after them.", "structure": {"cell": {"a": 9.263, "b": 9.329, "c": 9.332, "alpha": 109.59, "beta": 109.28, "gamma": 109.35}, "sites": [["La", "1a", 0, 0, 0], ["La", "1a", 0.0277, 0.2178, 0.7434], ["La", "1a", 0.8031, 0.5248, 0.7754], ["Y", "1a", 0.0298, 0.7141, 0.2499], ["Y", "1a", 0.0654, 0.5035, 0.5595], ["Y", "1a", 0.251, 0.4723, 0.2846], ["Y", "1a", 0.2784, 0.2477, 0.5244], ["Y", "1a", 0.2828, 0.7508, 0.0289], ["Y", "1a", 0.315, 0.0319, 0.7738], ["Y", "1a", 0.4907, 0.9922, 0.4887], ["Y", "1a", 0.5254, 0.7843, 0.8089], ["Y", "1a", 0.5292, 0.2795, 0.3062], ["Y", "1a", 0.5603, 0.4986, 0.061], ["Y", "1a", 0.7414, 0.9621, 0.2731], ["Y", "1a", 0.7752, 0.7443, 0.5192], ["Y", "1a", 0.777, 0.2506, 0.036], ["O", "1a", 0.0053, 0.2168, 0.4729], ["O", "1a", 0.0113, 0.491, 0.3025], ["O", "1a", 0.0199, 0.2714, 0.0092], ["O", "1a", 0.0481, 0.9669, 0.7537], ["O", "1a", 0.0521, 0.4916, 0.7968], ["O", "1a", 0.0568, 0.7879, 0.05], ["O", "1a", 0.2348, 0.9761, 0.4935], ["O", "1a", 0.2585, 0.221, 0.2672], ["O", "1a", 0.2725, 0.7852, 0.7898], ["O", "1a", 0.2908, 0.716, 0.2663], ["O", "1a", 0.3218, 0.2912, 0.7936], ["O", "1a", 0.3216, 0.5208, 0.5624], ["O", "1a", 0.5067, 0.7047, 0.0151], ["O", "1a", 0.5075, 0.5187, 0.2849], ["O", "1a", 0.5156, 0.0172, 0.2525], ["O", "1a", 0.5337, 0.2354, 0.0565], ["O", "1a", 0.5392, 0.2655, 0.5557], ["O", "1a", 0.5539, 0.0152, 0.757], ["O", "1a", 0.7268, 0.7386, 0.744], ["O", "1a", 0.7357, 0.9749, 0.5239], ["O", "1a", 0.7688, 0.4758, 0.9984], ["O", "1a", 0.7748, 0.0185, 0.0664], ["O", "1a", 0.8069, 0.5049, 0.5045], ["O", "1a", 0.8188, 0.7588, 0.2952]], "relaxed_in": "r²SCAN", "starting_structure": "a guess, made by putting other elements into another crystal's structure, and relaxing or resizing it with learned potentials"}, "values": {"infrared_active_lines": 117, "strongest_line_cm-1": 274, "its_intensity_km_per_mol": 2856, "total_intensity_km_per_mol": 34330, "highest_polar_longitudinal_frequency_cm-1": 605, "lines": [{"frequency_cm-1": 96, "symmetry": "A", "relative_intensity": 0, "raman_active": true, "kinetic_energy": "La 67%, Y 26%"}, {"frequency_cm-1": 100, "symmetry": "A", "relative_intensity": 0, "raman_active": true, "kinetic_energy": "La 60%, Y 33%"}, {"frequency_cm-1": 101, "symmetry": "A", "relative_intensity": 0, "raman_active": true, "kinetic_energy": "La 53%, Y 39%"}, {"frequency_cm-1": 106, "symmetry": "A", "relative_intensity": 0, "raman_active": true, "kinetic_energy": "Y 66%, La 27%"}, {"frequency_cm-1": 109, "symmetry": "A", "relative_intensity": 0, "raman_active": true, "kinetic_energy": "La 57%, Y 37%"}, {"frequency_cm-1": 113, "symmetry": "A", "relative_intensity": 0, "raman_active": true, "kinetic_energy": "Y 53%, La 40%"}, {"frequency_cm-1": 115, "symmetry": "A", "relative_intensity": 0, "raman_active": true, "kinetic_energy": "Y 64%, La 28%"}, {"frequency_cm-1": 123, "symmetry": "A", "relative_intensity": 0, "raman_active": true, "kinetic_energy": "Y 74%, La 17%"}, {"frequency_cm-1": 124, "symmetry": "A", "relative_intensity": 0, "raman_active": true, "kinetic_energy": "Y 65%, La 26%"}, {"frequency_cm-1": 126, "symmetry": "A", "relative_intensity": 0, "raman_active": true, "kinetic_energy": "Y 74%, La 19%"}, {"frequency_cm-1": 128, "symmetry": "A", "relative_intensity": 0, "raman_active": true, "kinetic_energy": "Y 84%"}, {"frequency_cm-1": 130, "symmetry": "A", "relative_intensity": 0, "raman_active": true, "kinetic_energy": "Y 87%"}, {"frequency_cm-1": 146, "symmetry": "A", "relative_intensity": 0, "raman_active": true, "kinetic_energy": "Y 80%"}, {"frequency_cm-1": 147, "symmetry": "A", "relative_intensity": 0, "raman_active": true, "kinetic_energy": "Y 80%"}, {"frequency_cm-1": 147, "symmetry": "A", "relative_intensity": 0, "raman_active": true, "kinetic_energy": "Y 78%, La 16%"}, {"frequency_cm-1": 149, "symmetry": "A", "relative_intensity": 0, "raman_active": true, "kinetic_energy": "Y 82%"}, {"frequency_cm-1": 154, "symmetry": "A", "relative_intensity": 0, "raman_active": true, "kinetic_energy": "Y 62%, La 33%"}, {"frequency_cm-1": 156, "symmetry": "A", "relative_intensity": 0, "raman_active": true, "kinetic_energy": "Y 77%, La 18%"}, {"frequency_cm-1": 157, "symmetry": "A", "relative_intensity": 0, "raman_active": true, "kinetic_energy": "Y 73%, La 21%"}, {"frequency_cm-1": 160, "symmetry": "A", "relative_intensity": 0, "raman_active": true, "kinetic_energy": "Y 78%, La 16%"}, {"frequency_cm-1": 162, "symmetry": "A", "relative_intensity": 1, "raman_active": true, "kinetic_energy": "Y 79%, La 16%"}, {"frequency_cm-1": 165, "symmetry": "A", "relative_intensity": 0, "raman_active": true, "kinetic_energy": "Y 81%"}, {"frequency_cm-1": 169, "symmetry": "A", "relative_intensity": 0, "raman_active": true, "kinetic_energy": "Y 85%"}, {"frequency_cm-1": 172, "symmetry": "A", "relative_intensity": 0, "raman_active": true, "kinetic_energy": "Y 83%"}, {"frequency_cm-1": 174, "symmetry": "A", "relative_intensity": 0, "raman_active": true, "kinetic_energy": "Y 88%"}, {"frequency_cm-1": 180, "symmetry": "A", "relative_intensity": 0, "raman_active": true, "kinetic_energy": "Y 69%, La 23%"}, {"frequency_cm-1": 184, "symmetry": "A", "relative_intensity": 0, "raman_active": true, "kinetic_energy": "Y 88%"}, {"frequency_cm-1": 184, "symmetry": "A", "relative_intensity": 0, "raman_active": true, "kinetic_energy": "Y 84%"}, {"frequency_cm-1": 189, "symmetry": "A", "relative_intensity": 0, "raman_active": true, "kinetic_energy": "Y 87%"}, {"frequency_cm-1": 190, "symmetry": "A", "relative_intensity": 0, "raman_active": true, "kinetic_energy": "Y 87%"}, {"frequency_cm-1": 208, "symmetry": "A", "relative_intensity": 4, "raman_active": true, "kinetic_energy": "Y 67%, La 20%"}, {"frequency_cm-1": 211, "symmetry": "A", "relative_intensity": 3, "raman_active": true, "kinetic_energy": "Y 67%, La 21%"}, {"frequency_cm-1": 215, "symmetry": "A", "relative_intensity": 0, "raman_active": true, "kinetic_energy": "Y 69%, La 19%"}, {"frequency_cm-1": 219, "symmetry": "A", "relative_intensity": 2, "raman_active": true, "kinetic_energy": "Y 74%"}, {"frequency_cm-1": 221, "symmetry": "A", "relative_intensity": 5, "raman_active": true, "kinetic_energy": "Y 75%, O 17%"}, {"frequency_cm-1": 223, "symmetry": "A", "relative_intensity": 1, "raman_active": true, "kinetic_energy": "Y 79%"}, {"frequency_cm-1": 224, "symmetry": "A", "relative_intensity": 3, "raman_active": true, "kinetic_energy": "Y 75%"}, {"frequency_cm-1": 227, "symmetry": "A", "relative_intensity": 2, "raman_active": true, "kinetic_energy": "Y 83%"}, {"frequency_cm-1": 230, "symmetry": "A", "relative_intensity": 2, "raman_active": true, "kinetic_energy": "Y 81%, O 16%"}, {"frequency_cm-1": 230, "symmetry": "A", "relative_intensity": 0, "raman_active": true, "kinetic_energy": "Y 82%"}, {"frequency_cm-1": 232, "symmetry": "A", "relative_intensity": 0, "raman_active": true, "kinetic_energy": "Y 82%, O 15%"}, {"frequency_cm-1": 238, "symmetry": "A", "relative_intensity": 0, "raman_active": true, "kinetic_energy": "Y 87%"}, {"frequency_cm-1": 269, "symmetry": "A", "relative_intensity": 41, "raman_active": true, "kinetic_energy": "O 85%", "motion": "stretches Y–O"}, {"frequency_cm-1": 274, "symmetry": "A", "relative_intensity": 100, "raman_active": true, "kinetic_energy": "O 75%, Y 20%", "motion": "stretches Y–O"}, {"frequency_cm-1": 277, "symmetry": "A", "relative_intensity": 75, "raman_active": true, "kinetic_energy": "O 64%, Y 31%"}, {"frequency_cm-1": 277, "symmetry": "A", "relative_intensity": 18, "raman_active": true, "kinetic_energy": "Y 65%, O 25%"}, {"frequency_cm-1": 284, "symmetry": "A", "relative_intensity": 15, "raman_active": true, "kinetic_energy": "Y 70%, O 22%"}, {"frequency_cm-1": 284, "symmetry": "A", "relative_intensity": 21, "raman_active": true, "kinetic_energy": "Y 72%, O 23%"}, {"frequency_cm-1": 291, "symmetry": "A", "relative_intensity": 68, "raman_active": true, "kinetic_energy": "O 84%, Y 16%", "motion": "stretches Y–O"}, {"frequency_cm-1": 295, "symmetry": "A", "relative_intensity": 34, "raman_active": true, "kinetic_energy": "O 82%, Y 16%"}, {"frequency_cm-1": 295, "symmetry": "A", "relative_intensity": 73, "raman_active": true, "kinetic_energy": "O 86%", "motion": "stretches Y–O"}, {"frequency_cm-1": 297, "symmetry": "A", "relative_intensity": 13, "raman_active": true, "kinetic_energy": "O 86%", "motion": "stretches Y–O"}, {"frequency_cm-1": 299, "symmetry": "A", "relative_intensity": 50, "raman_active": true, "kinetic_energy": "O 84%"}, {"frequency_cm-1": 301, "symmetry": "A", "relative_intensity": 6, "raman_active": true, "kinetic_energy": "O 91%"}, {"frequency_cm-1": 302, "symmetry": "A", "relative_intensity": 3, "raman_active": true, "kinetic_energy": "O 93%", "motion": "stretches La–O and Y–O"}, {"frequency_cm-1": 303, "symmetry": "A", "relative_intensity": 20, "raman_active": true, "kinetic_energy": "O 91%", "motion": "stretches Y–O"}, {"frequency_cm-1": 305, "symmetry": "A", "relative_intensity": 7, "raman_active": true, "kinetic_energy": "O 93%"}, {"frequency_cm-1": 306, "symmetry": "A", "relative_intensity": 15, "raman_active": true, "kinetic_energy": "O 88%"}, {"frequency_cm-1": 308, "symmetry": "A", "relative_intensity": 2, "raman_active": true, "kinetic_energy": "O 92%", "motion": "stretches Y–O"}, {"frequency_cm-1": 310, "symmetry": "A", "relative_intensity": 4, "raman_active": true, "kinetic_energy": "O 92%", "motion": "stretches Y–O"}, {"frequency_cm-1": 311, "symmetry": "A", "relative_intensity": 7, "raman_active": true, "kinetic_energy": "O 91%", "motion": "stretches Y–O"}, {"frequency_cm-1": 314, "symmetry": "A", "relative_intensity": 22, "raman_active": true, "kinetic_energy": "O 93%"}, {"frequency_cm-1": 316, "symmetry": "A", "relative_intensity": 7, "raman_active": true, "kinetic_energy": "O 90%", "motion": "stretches Y–O"}, {"frequency_cm-1": 322, "symmetry": "A", "relative_intensity": 7, "raman_active": true, "kinetic_energy": "O 95%"}, {"frequency_cm-1": 324, "symmetry": "A", "relative_intensity": 23, "raman_active": true, "kinetic_energy": "O 92%", "motion": "stretches Y–O"}, {"frequency_cm-1": 328, "symmetry": "A", "relative_intensity": 21, "raman_active": true, "kinetic_energy": "O 94%", "motion": "stretches Y–O"}, {"frequency_cm-1": 330, "symmetry": "A", "relative_intensity": 48, "raman_active": true, "kinetic_energy": "O 91%", "motion": "stretches Y–O"}, {"frequency_cm-1": 331, "symmetry": "A", "relative_intensity": 40, "raman_active": true, "kinetic_energy": "O 93%", "motion": "stretches Y–O"}, {"frequency_cm-1": 334, "symmetry": "A", "relative_intensity": 35, "raman_active": true, "kinetic_energy": "O 92%", "motion": "stretches Y–O"}, {"frequency_cm-1": 337, "symmetry": "A", "relative_intensity": 27, "raman_active": true, "kinetic_energy": "O 95%", "motion": "stretches Y–O"}, {"frequency_cm-1": 338, "symmetry": "A", "relative_intensity": 26, "raman_active": true, "kinetic_energy": "O 94%", "motion": "stretches Y–O"}, {"frequency_cm-1": 338, "symmetry": "A", "relative_intensity": 59, "raman_active": true, "kinetic_energy": "O 92%", "motion": "stretches Y–O"}, {"frequency_cm-1": 339, "symmetry": "A", "relative_intensity": 49, "raman_active": true, "kinetic_energy": "O 92%", "motion": "stretches Y–O"}, {"frequency_cm-1": 343, "symmetry": "A", "relative_intensity": 94, "raman_active": true, "kinetic_energy": "O 90%", "motion": "stretches Y–O"}, {"frequency_cm-1": 345, "symmetry": "A", "relative_intensity": 30, "raman_active": true, "kinetic_energy": "O 91%", "motion": "stretches Y–O"}, {"frequency_cm-1": 354, "symmetry": "A", "relative_intensity": 8, "raman_active": true, "kinetic_energy": "O 91%", "motion": "stretches Y–O"}, {"frequency_cm-1": 355, "symmetry": "A", "relative_intensity": 8, "raman_active": true, "kinetic_energy": "O 92%", "motion": "stretches Y–O"}, {"frequency_cm-1": 359, "symmetry": "A", "relative_intensity": 2, "raman_active": true, "kinetic_energy": "O 93%", "motion": "stretches Y–O"}, {"frequency_cm-1": 360, "symmetry": "A", "relative_intensity": 5, "raman_active": true, "kinetic_energy": "O 94%", "motion": "stretches Y–O"}, {"frequency_cm-1": 367, "symmetry": "A", "relative_intensity": 3, "raman_active": true, "kinetic_energy": "O 93%", "motion": "stretches Y–O"}, {"frequency_cm-1": 369, "symmetry": "A", "relative_intensity": 3, "raman_active": true, "kinetic_energy": "O 94%", "motion": "stretches Y–O"}, {"frequency_cm-1": 371, "symmetry": "A", "relative_intensity": 2, "raman_active": true, "kinetic_energy": "O 94%", "motion": "stretches Y–O"}, {"frequency_cm-1": 376, "symmetry": "A", "relative_intensity": 4, "raman_active": true, "kinetic_energy": "O 94%", "motion": "stretches Y–O"}, {"frequency_cm-1": 379, "symmetry": "A", "relative_intensity": 4, "raman_active": true, "kinetic_energy": "O 93%", "motion": "stretches Y–O"}, {"frequency_cm-1": 382, "symmetry": "A", "relative_intensity": 7, "raman_active": true, "kinetic_energy": "O 93%", "motion": "stretches Y–O"}, {"frequency_cm-1": 386, "symmetry": "A", "relative_intensity": 7, "raman_active": true, "kinetic_energy": "O 96%", "motion": "stretches Y–O"}, {"frequency_cm-1": 396, "symmetry": "A", "relative_intensity": 4, "raman_active": true, "kinetic_energy": "O 97%", "motion": "stretches Y–O"}, {"frequency_cm-1": 398, "symmetry": "A", "relative_intensity": 0, "raman_active": true, "kinetic_energy": "O 97%", "motion": "stretches Y–O"}, {"frequency_cm-1": 404, "symmetry": "A", "relative_intensity": 5, "raman_active": true, "kinetic_energy": "O 97%", "motion": "stretches Y–O"}, {"frequency_cm-1": 412, "symmetry": "A", "relative_intensity": 0, "raman_active": true, "kinetic_energy": "O 97%", "motion": "stretches Y–O"}, {"frequency_cm-1": 414, "symmetry": "A", "relative_intensity": 0, "raman_active": true, "kinetic_energy": "O 96%", "motion": "stretches Y–O"}, {"frequency_cm-1": 418, "symmetry": "A", "relative_intensity": 0, "raman_active": true, "kinetic_energy": "O 96%", "motion": "stretches Y–O"}, {"frequency_cm-1": 420, "symmetry": "A", "relative_intensity": 0, "raman_active": true, "kinetic_energy": "O 97%", "motion": "stretches Y–O"}, {"frequency_cm-1": 425, "symmetry": "A", "relative_intensity": 2, "raman_active": true, "kinetic_energy": "O 98%", "motion": "stretches Y–O"}, {"frequency_cm-1": 428, "symmetry": "A", "relative_intensity": 3, "raman_active": true, "kinetic_energy": "O 98%", "motion": "stretches Y–O"}, {"frequency_cm-1": 435, "symmetry": "A", "relative_intensity": 3, "raman_active": true, "kinetic_energy": "O 98%", "motion": "stretches Y–O"}, {"frequency_cm-1": 438, "symmetry": "A", "relative_intensity": 2, "raman_active": true, "kinetic_energy": "O 98%", "motion": "stretches Y–O"}, {"frequency_cm-1": 440, "symmetry": "A", "relative_intensity": 2, "raman_active": true, "kinetic_energy": "O 98%", "motion": "stretches Y–O"}, {"frequency_cm-1": 448, "symmetry": "A", "relative_intensity": 0, "raman_active": true, "kinetic_energy": "O 99%", "motion": "stretches Y–O"}, {"frequency_cm-1": 457, "symmetry": "A", "relative_intensity": 0, "raman_active": true, "kinetic_energy": "O 99%", "motion": "stretches Y–O"}, {"frequency_cm-1": 458, "symmetry": "A", "relative_intensity": 0, "raman_active": true, "kinetic_energy": "O 99%", "motion": "stretches Y–O"}, {"frequency_cm-1": 466, "symmetry": "A", "relative_intensity": 0, "raman_active": true, "kinetic_energy": "O 99%", "motion": "stretches Y–O"}, {"frequency_cm-1": 501, "symmetry": "A", "relative_intensity": 0, "raman_active": true, "kinetic_energy": "O 94%"}, {"frequency_cm-1": 512, "symmetry": "A", "relative_intensity": 0, "raman_active": true, "kinetic_energy": "O 94%", "motion": "stretches Y–O"}, {"frequency_cm-1": 516, "symmetry": "A", "relative_intensity": 0, "raman_active": true, "kinetic_energy": "O 95%", "motion": "stretches Y–O"}, {"frequency_cm-1": 518, "symmetry": "A", "relative_intensity": 0, "raman_active": true, "kinetic_energy": "O 95%", "motion": "stretches Y–O"}, {"frequency_cm-1": 541, "symmetry": "A", "relative_intensity": 11, "raman_active": true, "kinetic_energy": "O 94%", "motion": "stretches Y–O"}, {"frequency_cm-1": 543, "symmetry": "A", "relative_intensity": 11, "raman_active": true, "kinetic_energy": "O 94%", "motion": "stretches Y–O"}, {"frequency_cm-1": 544, "symmetry": "A", "relative_intensity": 7, "raman_active": true, "kinetic_energy": "O 94%", "motion": "stretches Y–O"}, {"frequency_cm-1": 549, "symmetry": "A", "relative_intensity": 0, "raman_active": true, "kinetic_energy": "O 100%", "motion": "stretches Y–O"}, {"frequency_cm-1": 552, "symmetry": "A", "relative_intensity": 0, "raman_active": true, "kinetic_energy": "O 99%", "motion": "stretches Y–O"}, {"frequency_cm-1": 555, "symmetry": "A", "relative_intensity": 0, "raman_active": true, "kinetic_energy": "O 99%", "motion": "stretches Y–O"}, {"frequency_cm-1": 571, "symmetry": "A", "relative_intensity": 0, "raman_active": true, "kinetic_energy": "O 95%", "motion": "stretches Y–O"}, {"frequency_cm-1": 572, "symmetry": "A", "relative_intensity": 0, "raman_active": true, "kinetic_energy": "O 96%", "motion": "stretches Y–O"}, {"frequency_cm-1": 575, "symmetry": "A", "relative_intensity": 0, "raman_active": true, "kinetic_energy": "O 96%", "motion": "stretches Y–O"}, {"frequency_cm-1": 578, "symmetry": "A", "relative_intensity": 0, "raman_active": true, "kinetic_energy": "O 96%", "motion": "stretches Y–O"}, {"frequency_cm-1": 580, "symmetry": "A", "relative_intensity": 1, "raman_active": true, "kinetic_energy": "O 96%", "motion": "stretches Y–O"}]}, "ground_state": {"method": "r²SCAN", "program": "dft", "energy_above_hull_meV_per_atom": 16, "magnetic_order": "none"}, "notes_on_the_results": {"notes": ["The second strongest line, at 343 cm⁻¹, is 94% as strong as the strongest, so a small error could make them change places.", "The Born charges, as means over directions and each element's atoms, are 3.97 for La, 3.67 for Y and −2.48 for O. A line's dipole needn't follow from the mean Born charges, since their principal values run from 2.85 to 4.31 for Y and from −3.10 to −2.14 for O."]}, "run_times": {"this_property": ["r²SCAN DFPT Γ-point phonons, permittivity and Born charges with their ground state (40 atoms, 3×3×3 k-mesh, further k-points of its own for the field's response): 16 min on 16 vCPUs (Intel Xeon)."]}}